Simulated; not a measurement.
{"material": "P4/nmm PrSF(001) on P-4m2 AlInAs₂(100) [zincblende (110)]", "family": "junctions of semiconductors and insulators", "design": {"substrate": "AlInAs2", "film": "PrSF", "fit": 1}, "method": "One abrupt interface between two stoichiometric slabs in vacuum, at 0 K, with the film strained to the substrate. Indices are on the axes of each space group's standard setting. Each crystal was relaxed beforehand in r²SCAN+rVV10 in VASP. The learned potential PET-MAD ranked its faces and endings, and with D3 chose the arrangement, and but for magnetic metals and some other magnets set the film's thinning and inner displacements and each slab's far face, which DFT holds as they are. r²SCAN+rVV10 in our DFT code (PAW, 480 eV, dipole correction) relaxed up to 6 Å on each side of the interface, and the same atoms of each slab alone, for up to three pairs of endings. The values are those of the pair with the highest work of separation less the cost of its two cuts, which is the potential's less what the bare slabs gain in DFT. Band edges are those of the unstrained bulk crystals in HSE06, plus any spin–orbit shift from r²SCAN in VASP, lined up by the atoms' potentials in each slab's middle, and followed to the interface along any field there.", "check_against_measurements": {"summary": "The valence offsets were compared with published measurements on 103 pairs, whatever face was measured, and the conduction offsets on 40, many of them derived from measured gaps. They were 0.91 and 0.93 eV off (root mean square). Half of the valence offsets were within 0.38 eV, but 19 missed by over 1 eV, and the worst by 3.9 eV. Sorted afterwards, those with a face that is said to be made neutral by a partly filled plane, or with a warning of a field, did no better than predicting no change, and those with a gap of over 6 eV were about 1.2 eV off. The work and the dipole are unchecked. About a fifth of the library was added after this comparison: most of its magnets, ordered alloys and semimetals, every crystal of over 24 atoms, and those with Pr, Nd or a noble gas.", "properties": {"valence offset": {"bar": "missed, with a mean error in a change of 0.92 eV, against a bar of 0.35 and 1.76 for predicting no change", "least_change_taken_as_resolved": "0.95 eV"}, "conduction offset": {"bar": "missed, with a mean error in a change of 0.70 eV, against a bar of 0.35 and 1.42 for predicting no change", "least_change_taken_as_resolved": "0.95 eV"}}}, "warnings": ["Under this face, AlInAs₂'s ordered cell has planes with unlike shares of In and Al, where a random alloy's are alike. So its bare levels and the values belong to this ordering and ending, and needn't be the alloy's.", "The 4f electrons of Pr are held in the core, as for a trivalent atom, by pslibrary's PAW files with an added f projector that was set by agreement with VASP.", "AlInAs₂ is a small ordered cell, which stands for a crystal whose mixed atoms are usually disordered. Its gap and band edges may differ from a random one's by a few tenths of an eV.", "In real PrSF, 4f levels can lie inside this gap, which may then be narrower, and neither code has them.", "Nothing tests how far the two crystals would react in time, or whether this interface could be grown. Other faces, endings or oxygen contents can give very different values."], "caution": "Some of these results are doubtful; see the notes after them.", "substrate": {"formula": "AlInAs2", "space_group": "P-4m2", "lattice_lengths_A": [4.14, 4.14, 5.898], "face": "(100)", "cells_in_the_ending": 1, "outer_planes_before_relaxing": "AlAs, InAs at 2.1 Å", "on_the_relaxed_bare_face": "each element's outermost atom lies at a depth of 0.0 Å for As, 0.8 Å for Al and 2.2 Å for In", "hse06_gap_eV": 1.4, "r2scan_rvv10_gap_without_spin_orbit_coupling_eV": 1.22, "spin_orbit_coupling_included": true, "bare_ionisation_energy_eV": 5.45, "bare_electron_affinity_eV": 4.05}, "film": {"formula": "PrSF", "space_group": "P4/nmm", "lattice_lengths_A": [3.972, 3.972, 6.928], "face": "(001)", "cells_in_the_ending": 1, "outer_planes_before_relaxing": "S, Pr at 0.8 Å, F₂ at 2.4 Å", "on_the_relaxed_bare_face": "each element's outermost atom lies at a depth of 0.0 Å for S, 0.9 Å for Pr and 2.4 Å for F", "note": "The lattice lengths are the unstrained crystal's, and the bare levels the strained film's.", "hse06_gap_eV": 2.08, "r2scan_rvv10_gap_without_spin_orbit_coupling_eV": 1.63, "spin_orbit_coupling_included": true, "bare_ionisation_energy_eV": 6.87, "bare_electron_affinity_eV": 4.79}, "fit": "3 cells of PrSF(001) on 2 of AlInAs₂(100), with [100] along [010], in 48.8 Å² and 102 atoms; the film is strained by +4.2% and −1.0% in the plane and −1.7% along its normal", "values": {"valence_offset_eV": -2.14, "conduction_offset_eV": -1.47, "work_of_separation_J_per_m2": 0.95, "shortest_distance_across_A": 2.37, "interface_dipole_eV": -0.73, "alignment": "a broken gap (type III), with the lower conduction edge in PrSF and the higher valence edge in AlInAs₂"}, "standard_errors": {"valence_offset_eV": 0.2, "conduction_offset_eV": 0.2, "interface_dipole_eV": 0.2}, "definitions": {"valence_offset_eV": "The film's valence edge less the substrate's.", "conduction_offset_eV": "The film's conduction edge less the substrate's.", "work_of_separation_J_per_m2": "The energy to part the interface into two relaxed slabs, with the film still strained.", "shortest_distance_across_A": "The shortest distance between an atom of the substrate and one of the film.", "interface_dipole_eV": "How far joining raises the film's levels against the substrate's, from where a common vacuum level puts them.", "standard_errors": "Rough allowances for tied endings, a field in a slab, charge in r²SCAN's bands or a semimetal's gap on the k-mesh. They aren't statistical, and leave out the method's own error."}, "search": ["the learned potential PET-MAD, with D3's dispersion, relaxed 32 placings of 2 pairs of endings, and has a work of separation of 0.93 J/m² for this one", "AlInAs₂ ends, before relaxing and in one cell of its face, in AlAs, InAs at 2.1 Å", "PrSF ends, before relaxing and in one cell of its face, in S, Pr at 0.8 Å, F₂ at 2.4 Å", "AlInAs₂'s indices are on its ordered cell's axes, and its (100) is the (110) face of its parent zincblende", "the potential has no spin, and was given La in place of Pr"], "other_endings": ["in the same DFT with AlInAs₂ ending in InAs, AlAs at 2.1 Å, which ranks 0.20 J/m² behind: valence offset −1.80 eV, conduction offset −1.12 eV, dipole −0.26 eV and work of separation 0.76 J/m², with a bare ionisation energy of 5.33 eV for AlInAs₂ and S–In nearest across (its joined cell's furthest atom, of In, moved 0.52 Å; less sure, for charge in r²SCAN's own bands)"], "bonding": "shortest distance across 2.37 Å (S–Al, the film's atom first); contacts within 1.17 times their covalent radii and 0.7 Å of both atoms' shortest: S–Al 4.1 per nm² at 2.37–2.41 Å, Pr–As 4.1 per nm² at 2.99–3.04 Å", "structure": {"cell_A": [[4.14, 0.0, 0.0], [0.0, 11.796, 0.0], [0.0, 0.0, 57.6]], "symbols": "In As Al As In As Al As In As Al As In As Al As In As Al As In As Al As In As Al As In As Al As In As Al As In As Al As In As Al As In As Al As S Pr F F Pr S S Pr F F Pr S S Pr F F Pr S S Pr F F Pr S S Pr F F Pr S S Pr F F Pr S S Pr F F Pr S S Pr F F Pr S S Pr F F Pr S", "substrate_atoms": 48, "positions_from_the_learned_potential_A": [[4.14, 11.36, 7.51], [2.07, 4.08, 6.86], [2.07, 2.95, 9.04], [0.0, 1.6, 9.11], [0.0, 11.78, 11.2], [2.07, 4.27, 11.16], [2.07, 2.95, 13.25], [0.0, 1.6, 13.25], [0.0, 0.0, 15.32], [2.07, 4.3, 15.32], [2.07, 2.95, 17.39], [0.0, 1.6, 17.39], [0.0, 0.0, 19.46], [2.07, 4.3, 19.46], [2.07, 2.95, 21.53], [0.0, 1.6, 21.53], [0.0, 0.0, 23.6], [2.07, 4.3, 23.6], [2.06, 3.04, 25.72], [4.13, 1.7, 25.6], [4.14, 11.75, 27.5], [2.07, 4.28, 27.9], [2.06, 2.48, 29.64], [4.13, 1.2, 29.72], [4.14, 5.46, 7.51], [2.07, 9.97, 6.86], [2.07, 8.85, 9.04], [0.0, 7.5, 9.11], [0.0, 5.88, 11.2], [2.07, 10.16, 11.16], [2.07, 8.85, 13.25], [0.0, 7.5, 13.25], [0.0, 5.9, 15.32], [2.07, 10.2, 15.32], [2.07, 8.85, 17.39], [0.0, 7.5, 17.39], [0.0, 5.9, 19.46], [2.07, 10.2, 19.46], [2.07, 8.85, 21.53], [0.0, 7.5, 21.53], [0.0, 5.9, 23.6], [2.07, 10.2, 23.6], [2.07, 8.73, 25.6], [4.14, 7.39, 25.72], [4.14, 5.93, 27.97], [2.07, 10.22, 27.5], [2.06, 9.05, 29.62], [4.13, 7.76, 29.84], [4.14, 0.48, 50.74], [2.07, 10.31, 49.85], [2.07, 0.48, 48.24], [4.13, 10.31, 48.21], [4.13, 0.48, 46.62], [2.06, 10.32, 45.79], [4.13, 0.49, 43.71], [2.06, 10.32, 42.9], [2.06, 0.49, 41.35], [4.13, 10.32, 41.33], [4.13, 0.49, 39.78], [2.06, 10.32, 38.97], [4.13, 0.49, 36.9], [2.06, 10.32, 36.06], [2.06, 0.45, 34.3], [4.13, 10.34, 34.31], [4.13, 0.5, 32.73], [2.06, 10.26, 31.68], [4.14, 8.35, 50.74], [2.07, 6.38, 49.85], [2.07, 8.35, 48.24], [4.13, 6.38, 48.21], [4.13, 8.35, 46.62], [2.06, 6.38, 45.79], [4.13, 8.35, 43.71], [2.06, 6.38, 42.9], [2.06, 8.35, 41.35], [4.13, 6.38, 41.33], [4.13, 8.35, 39.78], [2.06, 6.38, 38.97], [4.13, 8.35, 36.9], [2.06, 6.4, 36.12], [2.06, 8.43, 34.45], [4.13, 6.41, 34.57], [4.14, 8.27, 32.84], [2.06, 6.29, 32.21], [4.14, 4.42, 50.74], [2.07, 2.45, 49.85], [2.07, 4.41, 48.24], [4.13, 2.45, 48.21], [4.13, 4.42, 46.62], [2.06, 2.45, 45.79], [4.13, 4.42, 43.71], [2.06, 2.45, 42.9], [2.06, 4.42, 41.35], [4.13, 2.45, 41.33], [4.13, 4.42, 39.78], [2.06, 2.45, 38.97], [4.13, 4.42, 36.9], [2.06, 2.42, 36.11], [2.06, 4.36, 34.59], [4.13, 2.39, 34.41], [4.13, 4.49, 33.03], [2.06, 2.67, 31.99]], "relaxed_positions_A": [[4.14, 11.36, 7.51], [2.07, 4.08, 6.86], [2.07, 2.95, 9.04], [0.0, 1.6, 9.11], [0.0, 11.78, 11.2], [2.07, 4.27, 11.16], [2.07, 2.95, 13.25], [0.0, 1.6, 13.25], [0.0, 0.0, 15.32], [2.07, 4.3, 15.32], [2.07, 2.95, 17.39], [0.0, 1.6, 17.39], [0.0, 0.0, 19.46], [2.07, 4.3, 19.46], [2.07, 2.95, 21.53], [0.0, 1.6, 21.53], [0.0, 0.0, 23.6], [2.07, 4.3, 23.6], [2.07, 3.05, 25.73], [4.14, 1.71, 25.61], [4.14, 11.76, 27.51], [2.07, 4.29, 27.94], [2.06, 2.47, 29.66], [4.13, 1.19, 29.76], [4.14, 5.46, 7.51], [2.07, 9.97, 6.86], [2.07, 8.85, 9.04], [0.0, 7.5, 9.11], [0.0, 5.88, 11.2], [2.07, 10.16, 11.16], [2.07, 8.85, 13.25], [0.0, 7.5, 13.25], [0.0, 5.9, 15.32], [2.07, 10.2, 15.32], [2.07, 8.85, 17.39], [0.0, 7.5, 17.39], [0.0, 5.9, 19.46], [2.07, 10.2, 19.46], [2.07, 8.85, 21.53], [0.0, 7.5, 21.53], [0.0, 5.9, 23.6], [2.07, 10.2, 23.6], [2.07, 8.74, 25.6], [4.14, 7.38, 25.75], [4.14, 5.94, 28.0], [2.07, 10.24, 27.49], [2.06, 9.1, 29.62], [4.13, 7.82, 29.87], [4.14, 0.46, 50.64], [2.07, 10.29, 49.75], [2.07, 0.46, 48.15], [4.14, 10.29, 48.11], [4.13, 0.46, 46.52], [2.06, 10.29, 45.69], [4.13, 0.46, 43.62], [2.06, 10.29, 42.8], [2.06, 0.46, 41.26], [4.13, 10.29, 41.24], [4.13, 0.46, 39.69], [2.06, 10.29, 38.88], [4.13, 0.46, 36.8], [2.06, 10.3, 35.94], [2.06, 0.44, 34.3], [4.13, 10.32, 34.28], [4.13, 0.48, 32.72], [2.06, 10.26, 31.73], [4.14, 8.33, 50.64], [2.07, 6.36, 49.75], [2.07, 8.32, 48.15], [4.14, 6.36, 48.11], [4.13, 8.33, 46.52], [2.06, 6.36, 45.69], [4.13, 8.33, 43.62], [2.06, 6.36, 42.8], [2.06, 8.33, 41.26], [4.13, 6.36, 41.24], [4.13, 8.33, 39.69], [2.06, 6.36, 38.88], [4.13, 8.33, 36.8], [2.06, 6.39, 36.0], [2.06, 8.39, 34.42], [4.13, 6.4, 34.53], [4.13, 8.24, 32.82], [2.06, 6.24, 32.21], [4.14, 4.39, 50.64], [2.07, 2.42, 49.75], [2.07, 4.39, 48.15], [4.14, 2.43, 48.11], [4.13, 4.39, 46.52], [2.06, 2.43, 45.69], [4.13, 4.4, 43.62], [2.06, 2.43, 42.8], [2.06, 4.4, 41.26], [4.13, 2.43, 41.24], [4.13, 4.4, 39.69], [2.06, 2.43, 38.88], [4.13, 4.4, 36.8], [2.06, 2.39, 36.01], [2.06, 4.34, 34.57], [4.13, 2.37, 34.39], [4.13, 4.46, 33.07], [2.06, 2.64, 32.03]], "largest_force_eV_per_A": 0.041}, "notes_on_the_results": {"warnings": ["In r²SCAN's narrower gaps the two crystals' bands overlap, so charge that passes between them may make the offsets too small."]}, "run_times": ["structure search with the learned potential PET-MAD and D3 (102 atoms): 153 s on 16 vCPUs (Intel Xeon).", "r²SCAN+rVV10 potentials and edges of a bulk crystal in our DFT code, 2 runs (4 to 6 atoms): 4 to 6 s each on 16 vCPUs (AMD EPYC, Intel Xeon).", "HSE06 band edges of a bulk crystal in our DFT code (4 atoms): 7 s on 16 vCPUs (AMD EPYC).", "HSE06 band edges of a bulk crystal in our DFT code (6 atoms): 21 s on 16 vCPUs (Intel Xeon).", "r²SCAN+rVV10 relaxation of a slab in our DFT code, 5 runs (48 to 102 atoms): 46 to 525 s each on 16 vCPUs (AMD EPYC, Intel Xeon).", "r²SCAN+rVV10 single point of a slab in our DFT code, 5 runs (48 to 102 atoms): 20 to 195 s each on 16 vCPUs (Intel Xeon)."]}